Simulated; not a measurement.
{"formula": "Cu6NbWTe8", "space_group": "P-4m2", "property": "Bader charges", "method": {"name": "r²SCAN+rVV10, with Bader's analysis of the density", "program": "our DFT code", "known_error": "In our tests on over 100 crystals, our DFT code's and VASP's mean charges of an element differed by 0.01 e in the median, and by about 0.3 e at most, in perchlorates, where our DFT code's match a calculation with all the electrons."}, "notes": ["Sites are numbered by element in the order of the structure's list, and are given only where an element's atoms differ by 0.05 e or more.", "A Bader charge is not an oxidation state: in a salt it's usually smaller, and in an alloy it also counts how the atoms share the space.", "Our own script averages the atoms' charges, and gives any maximum of the density on a bond between two like atoms of a non-metal or metalloid to those atoms.", "Electrons between the atoms, as in an electride, count as an atom's unless the density has a maximum there.", "The values leave out spin–orbit coupling.", "The remaining notes are on the crystal's structure and ground state.", "The magnetic orders were compared without spin–orbit coupling, which is strong on W, and can change which is lowest.", "r²SCAN+rVV10 can give a metal moments that are too large, or that the real one lacks, and can choose the wrong order."], "caution": "The crystal's structure or ground state is in some doubt; see the notes after the results.", "values": {"mean_charges_e": {"Cu": 0.15, "Nb": 1.28, "W": 0.79, "Te": -0.37}, "charges_of_unlike_sites_e": {"Cu1": 0.18, "Cu2": 0.13, "Cu3": 0.14, "Te1": -0.32, "Te2": -0.42}, "mean_basin_volumes_Å3": {"Cu": 15.6, "Nb": 15.9, "W": 18.4, "Te": 34.7}}, "structure": {"cell": {"a": 8.283, "c": 5.912}, "sites": [["Cu", "1a", 0, 0, 0], ["Cu", "1b", 0.5, 0.5, 0], ["Cu", "4i", 0.2492, 0.2492, 0.5], ["Nb", "1c", 0.5, 0.5, 0.5], ["W", "1d", 0, 0, 0.5], ["Te", "4j", 0.2572, 0, 0.2419], ["Te", "4k", 0.2384, 0.5, 0.2391]], "relaxed_in": "r²SCAN+rVV10", "starting_structure": "a guess, made by putting other elements into another crystal's structure, and relaxing or resizing it with learned potentials"}, "ground_state": {"method": "r²SCAN+rVV10", "program": "our DFT code", "energy_above_hull_meV_per_atom": 40, "magnetic_order": "ferromagnetic", "kind_of_order_is_decided_in_this_method": false}, "notes_on_the_results": {"notes": ["The remaining notes are on the crystal's structure and ground state.", "The magnetic order is undecided, since the lowest states are too close to rank with confidence.", "The ground state's Fermi level lies about 0.4 eV above a gap of about 0.7 eV, with 1 electron between them for every 16 atoms."]}, "run_times": {"this_property": ["Our DFT code, r²SCAN+rVV10 single point with Bader charges (16 atoms, 512 k-points, spin-polarised): 4.4 min on 16 vCPUs (Intel Xeon)."]}}